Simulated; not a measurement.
{"series": "Paramagnetic Pd on a site of a group-IV crystal, at the charge -1, with S = 3/2", "what_changes": "the host or the site, and with them perhaps the atom that holds the spin", "about": "These values are gathered from the members' own records, and the series may have further members that aren't given here. A pair of members is compared in the methods that have both. The methods disagree on it if two put it in opposite orders, each by more than any stated margin, and it's otherwise too close to tell if one is within that margin. Signs are counted likewise. A percentage is null where the mean size is within the margin. Agreement between methods doesn't show that they're right.", "quantities": [{"quantity": "the isotropic hyperfine coupling of ¹⁰⁵Pd, in MHz", "methods_and_checks": ["These are calculated by DFT in VASP, in HSE06, a dielectric-dependent PBE0, r²SCAN and PBEsol, all at HSE06's static structure, with no spin–orbit coupling. Even in the hybrids, a small isotropic part can be off by tens of per cent or more for that reason, as each record's tests on radicals show. Each cell has one k-point. For the same spin density a coupling goes as 1/S. Against measured couplings, HSE06's median error in size was 7% for nuclei other than transition-metal guests' own, which passed our check, and 39% for those, which missed it: d³ and d⁵ ions were too small, and the d⁷ and d⁸ ions of Co, Ni and Cu too large."], "members": [{"member": "Pd_C(-1) in diamond", "HSE06": 42.3, "DD-PBE0": 37.3, "r²SCAN": 48.0, "PBEsol": 18.4}, {"member": "Pd_Si(-1) in 4H-SiC", "note": "on the hexagonal site of Si", "HSE06": 38.5, "DD-PBE0": 31.9, "r²SCAN": 36.5, "PBEsol": 15.2}], "agreement": {"margin": 1.0, "all methods": {"on_each_member's_sign": {"agree": 2, "disagree": 0}, "on_each_pair's_order": {"agree": 1, "disagree": 0}}, "DD-PBE0 against HSE06": {"on_each_member's_sign": {"agree": 2, "disagree": 0}, "on_each_pair's_order": {"agree": 1, "disagree": 0}, "mean_difference": -5.8, "mean_absolute_difference_as_percent_of_the_mean_size": 14.4, "mean_absolute_difference_in_changes_between_members_as_percent_of_their_mean_size": 42.1}, "r²SCAN against HSE06": {"on_each_member's_sign": {"agree": 2, "disagree": 0}, "on_each_pair's_order": {"agree": 1, "disagree": 0}, "mean_difference": 1.85, "mean_absolute_difference_as_percent_of_the_mean_size": 9.5, "mean_absolute_difference_in_changes_between_members_as_percent_of_their_mean_size": 202.6}, "PBEsol against HSE06": {"on_each_member's_sign": {"agree": 2, "disagree": 0}, "on_each_pair's_order": {"agree": 1, "disagree": 0}, "mean_difference": -23.6, "mean_absolute_difference_as_percent_of_the_mean_size": 58.4, "mean_absolute_difference_in_changes_between_members_as_percent_of_their_mean_size": 15.8}}}, {"quantity": "the net spin in the space that is nearer to the guest than to any other atom, in electrons", "methods_and_checks": ["These are calculated by DFT in VASP, in HSE06, a dielectric-dependent PBE0, r²SCAN and PBEsol, all at HSE06's static structure, with no spin–orbit coupling. Even in the hybrids, a small isotropic part can be off by tens of per cent or more for that reason, as each record's tests on radicals show. Each cell has one k-point. For the same spin density a coupling goes as 1/S. Against measured couplings, HSE06's median error in size was 7% for nuclei other than transition-metal guests' own, which passed our check, and 39% for those, which missed it: d³ and d⁵ ions were too small, and the d⁷ and d⁸ ions of Co, Ni and Cu too large."], "members": [{"member": "Pd_C(-1) in diamond", "HSE06": 0.869, "DD-PBE0": 0.853, "r²SCAN": 0.821, "PBEsol": 0.793}, {"member": "Pd_Si(-1) in 4H-SiC", "note": "on the hexagonal site of Si", "HSE06": 1.016, "DD-PBE0": 0.976, "r²SCAN": 0.966, "PBEsol": 0.884}], "agreement": {"margin": 0.02, "all methods": {"on_each_member's_sign": {"agree": 2, "disagree": 0}, "on_each_pair's_order": {"agree": 1, "disagree": 0}}, "DD-PBE0 against HSE06": {"on_each_member's_sign": {"agree": 2, "disagree": 0}, "on_each_pair's_order": {"agree": 1, "disagree": 0}, "mean_difference": -0.028, "mean_absolute_difference_as_percent_of_the_mean_size": 3.0, "mean_absolute_difference_in_changes_between_members_as_percent_of_their_mean_size": 16.3}, "r²SCAN against HSE06": {"on_each_member's_sign": {"agree": 2, "disagree": 0}, "on_each_pair's_order": {"agree": 1, "disagree": 0}, "mean_difference": -0.049, "mean_absolute_difference_as_percent_of_the_mean_size": 5.2, "mean_absolute_difference_in_changes_between_members_as_percent_of_their_mean_size": 1.4}, "PBEsol against HSE06": {"on_each_member's_sign": {"agree": 2, "disagree": 0}, "on_each_pair's_order": {"agree": 1, "disagree": 0}, "mean_difference": -0.104, "mean_absolute_difference_as_percent_of_the_mean_size": 11.0, "mean_absolute_difference_in_changes_between_members_as_percent_of_their_mean_size": 38.1}}}]}